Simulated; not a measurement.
{"series": "Adsorption of the methylaluminium chlorides on amorphous Al₂O₃ with 7.2 OH per nm²", "what_changes": "the number of Cl", "about": "These values are gathered from the members' own records, and the series may have further members that aren't given here. A pair of members is compared in the methods that have both. The methods disagree on it if two put it in opposite orders, each by more than any stated margin, and it's otherwise too close to tell if one is within that margin. Signs are counted likewise. A percentage is null where the mean size is within the margin. Agreement between methods doesn't show that they're right.", "quantities": [{"quantity": "adsorption energy, in eV", "methods_and_checks": ["Plane-wave PAW DFT, with one adsorbate in a periodic slab's cell. A learned potential proposed the poses, r²SCAN+rVV10 relaxed the best, and the other functionals took its lowest structure, which they relaxed again on metals and left as it was elsewhere, so another form may be lower in them. Each value is for the lowest structure found in which the adsorbate stays whole, counted from the clean slab and the free adsorbate, and is negative for binding. A member that reacted in every start, or in effect in its lowest structure, is missing. Reactions weren't searched for and no barrier was calculated, so a member with no remark on a lower product may be only metastable too. Members can also differ in their cell, as each one's coverage shows, and unlike surfaces in their slab's thickness and in how fully they're ended."], "members": [{"member": "AlMe3", "note": "0.9 per nm²; Al bonded to the surface's O at 1.90 Å, with 1 O–H bond of the slab opened; counted from a metastable form of the clean slab; counted from the monomer, though its vapour can be largely dimers; the search also met a lower product of a reaction, at -1.95 eV in r²SCAN+rVV10; its class is unchecked against measurements", "r²SCAN+rVV10": -1.9, "rev-vdW-DF2": -1.6, "RPBE-D3": -1.59, "HSE06-D3": -1.93, "ωB97M-V": -1.89}, {"member": "AlMe2Cl", "note": "0.9 per nm²; Al bonded to the surface's O at 1.84 Å, hydrogen-bonded, with 1 O–H bond of the slab opened; counted from a metastable form of the clean slab; counted from the monomer, though its vapour can be largely dimers; its class is unchecked against measurements", "r²SCAN+rVV10": -2.25, "rev-vdW-DF2": -1.94, "RPBE-D3": -1.88, "HSE06-D3": -2.32, "ωB97M-V": -2.28}, {"member": "AlMeCl2", "note": "0.9 per nm²; Al bonded to the surface's O at 1.82 Å, hydrogen-bonded; counted from a metastable form of the clean slab; counted from the monomer, though its vapour can be largely dimers; its class is unchecked against measurements", "r²SCAN+rVV10": -2.48, "rev-vdW-DF2": -2.24, "RPBE-D3": -2.23, "HSE06-D3": -2.53, "ωB97M-V": -2.45}, {"member": "AlCl3", "note": "0.9 per nm²; Al bonded to the surface's O at 1.80 Å, hydrogen-bonded, with 1 O–H bond of the slab opened, reaching below the outermost atoms; counted from a metastable form of the clean slab; counted from the monomer, though its vapour can be largely dimers; its class is unchecked against measurements", "r²SCAN+rVV10": -2.77, "rev-vdW-DF2": -2.41, "RPBE-D3": -2.32, "HSE06-D3": -2.86, "ωB97M-V": -2.8}], "agreement": {"margin": 0.05, "all methods": {"on_each_member's_sign": {"agree": 4, "disagree": 0}, "on_each_pair's_order": {"agree": 6, "disagree": 0}}, "rev-vdW-DF2 against r²SCAN+rVV10": {"on_each_member's_sign": {"agree": 4, "disagree": 0}, "on_each_pair's_order": {"agree": 6, "disagree": 0}, "mean_difference": 0.302, "mean_absolute_difference_as_percent_of_the_mean_size": 12.9, "mean_absolute_difference_in_changes_between_members_as_percent_of_their_mean_size": 13.0}, "RPBE-D3 against r²SCAN+rVV10": {"on_each_member's_sign": {"agree": 4, "disagree": 0}, "on_each_pair's_order": {"agree": 6, "disagree": 0}, "mean_difference": 0.345, "mean_absolute_difference_as_percent_of_the_mean_size": 14.7, "mean_absolute_difference_in_changes_between_members_as_percent_of_their_mean_size": 23.2}, "HSE06-D3 against r²SCAN+rVV10": {"on_each_member's_sign": {"agree": 4, "disagree": 0}, "on_each_pair's_order": {"agree": 6, "disagree": 0}, "mean_difference": -0.06, "mean_absolute_difference_as_percent_of_the_mean_size": 2.6, "mean_absolute_difference_in_changes_between_members_as_percent_of_their_mean_size": 7.0}, "ωB97M-V against r²SCAN+rVV10": {"on_each_member's_sign": {"agree": 4, "disagree": 0}, "on_each_pair's_order": {"agree": 6, "disagree": 0}, "mean_difference": -0.005, "mean_absolute_difference_as_percent_of_the_mean_size": 1.1, "mean_absolute_difference_in_changes_between_members_as_percent_of_their_mean_size": 7.7}}}]}